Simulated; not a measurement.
{"material": "Pm-3m Ba₃SnO(100) on I-42d CaGeN₂(001)", "family": "metals on semiconductors and insulators", "design": {"substrate": "CaGeN2", "film": "Ba3SnO", "fit": 1}, "method": "One abrupt interface between two stoichiometric slabs in vacuum, at 0 K, with the film strained to the substrate. Indices are on the axes of each space group's standard setting. Each crystal was relaxed beforehand in r²SCAN+rVV10 in VASP. The learned potential PET-MAD ranked its faces and endings, and with D3 chose the arrangement, and but for magnetic metals and some other magnets set the film's thinning and inner displacements and each slab's far face, which DFT holds as they are. r²SCAN+rVV10 in our DFT code (PAW, 480 eV, dipole correction) relaxed up to 6 Å on each side of the interface, and the same atoms of each slab alone, for up to three pairs of endings. The values are those of the pair with the highest work of separation less the cost of its two cuts, which is the potential's less what the bare slabs gain in DFT. Band edges are those of the unstrained bulk crystals in HSE06, plus any spin–orbit shift from r²SCAN in VASP, lined up by the atoms' potentials in each slab's middle, and followed to the interface along any field there.", "check_against_measurements": {"summary": "The barriers were compared with published measurements on 249 pairs, whatever face was measured and with a pair's two barriers related by its measured gap, and were 0.45 eV off for electrons and 0.53 for holes (root mean square), with the largest misses on wide gaps. Their differences between two substrates under one metal beat predicting none, though for electrons only narrowly without the gaps of over 5 eV, but those between two metals on one substrate didn't: they were 0.44 eV off against 0.38, though 70% of those measured at 0.2 eV or more had the right sign. The works were compared with those of 62 pairs, mostly from liquid drops on ceramics or glass and then raised by 28% (the median by which the solid metals' calculated surface energies exceed their liquids' measured surface tensions), and were 0.76 J/m² too high on average, most of all on nitrides, SiC and diamond, and their differences were worse than predicting none (1.04 against 0.54 J/m²). The dipole is unchecked. Where two metals' barriers were calculated to differ by 0.65 eV or more, the measured difference was typically a third of that, so a ranking of metals is the calculation's, and may not hold in real contacts. The 25 electron barriers that were calculated at 0.6 eV or less, with 1.5 eV or more for holes, were 0.5 eV too low on average. About a fifth of the library was added after this comparison: most of its magnets, ordered alloys and semimetals, every crystal of over 24 atoms, and those with Pr, Nd or a noble gas. Eleven electron barriers with those metals, seven of them Cr's, were then 0.77 eV off, or 0.43 without Cr on BN, which was 2.2 eV too low. Three more were stopped unfinished.", "properties": {"electron barrier": {"bar": "missed, with an error in a change of substrate of 0.63 eV, against a bar of 0.40 and 1.31 for predicting no change", "least_change_taken_as_resolved": "0.65 eV"}, "hole barrier": {"bar": "missed, with an error in a change of substrate of 0.80 eV, against a bar of 0.40 and 1.71 for predicting no change", "least_change_taken_as_resolved": "0.8 eV"}}, "failed": {"a barrier's change between two metals on one substrate": "an error of 0.44 eV, against a bar of 0.40 and 0.38 for predicting no change", "work of separation": "an error in a change of 1.04 J/m², against a bar of 0.45 and 0.54 for predicting no change"}}, "known_limit": "Against measurements of liquid metals on crystals with a gap, this method's works of separation did worse than predicting no change. They are those of ideal, clean faces, and can be many times the measured ones, above all on diamond, SiC and nitrides.", "warnings": ["Nothing tests how far the two crystals would react in time, or whether this interface could be grown. Other faces, endings or oxygen contents can give very different values."], "caution": "Some of these results are doubtful; see the notes after them.", "substrate": {"formula": "CaGeN2", "space_group": "I-42d", "lattice_lengths_A": [5.435, 5.435, 7.067], "face": "(001)", "cells_in_the_ending": 1, "outer_planes_before_relaxing": "N, CaGe at 0.9 Å, N₂ at 1.8 Å, CaGe at 2.7 Å (the cut goes through a plane of N₂, and leaves it partly filled, with N)", "on_the_relaxed_bare_face": "each element's outermost atom lies at a depth of 0.0 Å for N, 0.4 Å for Ca and 0.7 Å for Ge", "hse06_gap_eV": 4.01, "r2scan_rvv10_gap_without_spin_orbit_coupling_eV": 3.28, "spin_orbit_coupling_included": true, "bare_ionisation_energy_eV": 5.29, "bare_electron_affinity_eV": 1.28}, "film": {"formula": "Ba3SnO", "space_group": "Pm-3m", "lattice_lengths_A": [5.438, 5.438, 5.438], "face": "(100)", "cells_in_the_ending": 1, "outer_planes_before_relaxing": "Ba₂O, BaSn at 2.7 Å", "on_the_relaxed_bare_face": "each element's outermost atom lies at a depth of 0.0 Å for Ba, 0.2 Å for O and 2.6 Å for Sn", "note": "The lattice lengths are the unstrained crystal's, and the bare levels the strained film's.", "bare_work_function_eV": 2.63}, "fit": "1 cell of Ba₃SnO(100) on 1 of CaGeN₂(001), with [001] along [010], in 29.5 Å² and 59 atoms; the film is strained by −0.1% and −0.1% in the plane and +0.2% along its normal", "values": {"electron_barrier_eV": 2.71, "hole_barrier_eV": 1.3, "work_of_separation_J_per_m2": 2.09, "shortest_distance_across_A": 2.42, "interface_dipole_eV": -1.36}, "standard_errors": {}, "definitions": {"electron_barrier_eV": "The substrate's conduction edge less the Fermi level.", "hole_barrier_eV": "The Fermi level less the substrate's valence edge.", "work_of_separation_J_per_m2": "The energy to part the interface into two relaxed slabs, with the film still strained.", "shortest_distance_across_A": "The shortest distance between an atom of the substrate and one of the film.", "interface_dipole_eV": "How far joining raises the film's levels against the substrate's, from where a common vacuum level puts them."}, "search": ["the learned potential PET-MAD, with D3's dispersion, relaxed 32 placings of 2 pairs of endings, and has a work of separation of 2.00 J/m² for this one", "CaGeN₂ ends, before relaxing and in one cell of its face, in N, CaGe at 0.9 Å, N₂ at 1.8 Å, CaGe at 2.7 Å (the cut goes through a plane of N₂, and leaves it partly filled, with N)", "Ba₃SnO ends, before relaxing and in one cell of its face, in Ba₂O, BaSn at 2.7 Å"], "other_endings": ["in the same DFT with Ba₃SnO ending in BaSn, Ba₂O at 2.7 Å, which ranks 0.58 J/m² behind: electron barrier 1.57 eV, hole barrier 2.44 eV, dipole +0.16 eV and work of separation 1.51 J/m², with a bare work function of 3.00 eV for Ba₃SnO and Sn–N nearest across (its joined cell's furthest atom, of N, moved 0.48 Å)"], "bonding": "shortest distance across 2.42 Å (O–Ca, the film's atom first); contacts within 1.17 times their covalent radii and 0.7 Å of both atoms' shortest: O–Ca 3.4 per nm² at 2.42 Å, Ba–N 10.2 per nm² at 2.51–3.05 Å, Ba–Ge 6.8 per nm² at 3.33–3.38 Å", "structure": {"cell_A": [[5.435, 0.0, 0.0], [0.0, 5.435, 0.0], [0.0, 0.0, 48.0]], "symbols": "N Ca Ge N N Ca Ge N N Ca Ge N N Ca Ge N N Ca Ge N N Ca Ge N N Ca Ge N N Ca Ge N N Ca Ge N N Ca Ge N N Ca Ge N Ba Sn Ba Ba O Ba Sn Ba Ba O Ba Sn Ba Ba O", "substrate_atoms": 44, "positions_from_the_learned_potential_A": [[0.78, 1.96, 6.85], [2.79, 2.73, 7.23], [0.26, 0.45, 7.52], [4.09, 0.88, 8.32], [1.36, 4.58, 8.23], [0.1, 2.78, 9.17], [2.73, 5.41, 9.19], [3.63, 4.01, 10.01], [1.81, 1.28, 10.15], [5.41, 0.0, 10.97], [2.73, 2.69, 10.96], [1.35, 3.63, 11.81], [4.07, 1.78, 11.89], [2.72, 5.44, 12.73], [0.0, 2.72, 12.73], [0.93, 1.36, 13.61], [4.51, 4.08, 13.61], [2.72, 2.72, 14.5], [0.0, 5.44, 14.5], [4.08, 0.93, 15.38], [1.36, 4.51, 15.38], [0.0, 2.72, 16.26], [2.72, 5.44, 16.26], [3.65, 4.08, 17.15], [1.79, 1.36, 17.15], [0.0, 5.44, 18.03], [2.72, 2.72, 18.03], [1.36, 3.65, 18.91], [4.08, 1.79, 18.91], [2.72, 5.44, 19.8], [0.0, 2.72, 19.8], [0.93, 1.33, 20.63], [4.51, 4.05, 20.7], [2.61, 2.75, 21.62], [5.42, 0.01, 21.55], [4.0, 0.95, 22.27], [1.27, 4.57, 22.59], [5.28, 2.71, 23.38], [2.72, 0.11, 23.33], [3.61, 4.28, 24.33], [1.83, 1.56, 24.09], [0.18, 0.04, 25.0], [2.84, 2.75, 25.19], [4.42, 1.89, 25.55], [0.46, 5.31, 41.15], [3.19, 2.6, 40.68], [0.47, 2.6, 38.26], [3.19, 5.32, 38.26], [0.46, 5.31, 38.41], [0.47, 5.31, 35.55], [3.19, 2.6, 35.55], [0.47, 2.6, 32.83], [3.19, 5.31, 32.83], [0.47, 5.31, 32.83], [0.49, 5.29, 30.05], [3.17, 2.61, 30.24], [0.27, 2.64, 27.58], [3.09, 0.02, 27.1], [0.45, 5.25, 27.39]], "relaxed_positions_A": [[0.78, 1.96, 6.85], [2.79, 2.73, 7.23], [0.26, 0.45, 7.52], [4.09, 0.88, 8.32], [1.36, 4.58, 8.23], [0.1, 2.78, 9.17], [2.73, 5.41, 9.19], [3.63, 4.01, 10.01], [1.81, 1.28, 10.15], [5.41, 0.0, 10.97], [2.73, 2.69, 10.96], [1.35, 3.63, 11.81], [4.07, 1.78, 11.89], [2.72, 5.44, 12.73], [0.0, 2.72, 12.73], [0.93, 1.36, 13.61], [4.51, 4.08, 13.61], [2.72, 2.72, 14.5], [0.0, 5.44, 14.5], [4.08, 0.93, 15.38], [1.36, 4.51, 15.38], [0.0, 2.72, 16.26], [2.72, 5.44, 16.26], [3.65, 4.08, 17.15], [1.79, 1.36, 17.15], [0.0, 5.44, 18.03], [2.72, 2.72, 18.03], [1.36, 3.65, 18.91], [4.08, 1.79, 18.91], [2.72, 5.44, 19.8], [0.0, 2.72, 19.8], [0.93, 1.33, 20.64], [4.51, 4.04, 20.72], [2.62, 2.74, 21.59], [5.42, 0.01, 21.55], [4.01, 0.96, 22.3], [1.28, 4.58, 22.59], [5.3, 2.72, 23.35], [2.72, 0.11, 23.32], [3.62, 4.28, 24.33], [1.82, 1.56, 24.1], [0.18, 0.05, 24.99], [2.85, 2.74, 25.16], [4.41, 1.87, 25.58], [0.48, 5.29, 41.15], [3.2, 2.58, 40.68], [0.48, 2.58, 38.26], [3.2, 5.3, 38.26], [0.48, 5.29, 38.41], [0.48, 5.29, 35.55], [3.2, 2.58, 35.55], [0.48, 2.58, 32.83], [3.2, 5.29, 32.83], [0.48, 5.29, 32.83], [0.5, 5.28, 30.05], [3.19, 2.58, 30.26], [0.3, 2.62, 27.57], [3.11, -0.0, 27.11], [0.46, 5.25, 27.39]], "largest_force_eV_per_A": 0.04}, "notes_on_the_results": {"warnings": ["CaGeN₂'s bare levels, and so the dipole, are those of its partly filled plane, and may be far from a real surface's. So may the line-up, where the crystals hardly bond.", "Ba₃SnO has few states at its Fermi level, which its faces, strain or doping can therefore move, and it's calculated without spin–orbit coupling."]}, "run_times": ["structure search with the learned potential PET-MAD and D3 (59 atoms): 109 s on 16 vCPUs (Intel Xeon).", "r²SCAN+rVV10 potentials and edges of a bulk crystal in our DFT code (8 atoms): 5 s on 16 vCPUs (AMD EPYC).", "HSE06 band edges of a bulk crystal in our DFT code (8 atoms): 9 s on 16 vCPUs (Intel Xeon).", "r²SCAN+rVV10 relaxation of a slab in our DFT code, 2 runs (44 to 59 atoms): 35 to 194 s each on 16 vCPUs (AMD EPYC, Intel Xeon).", "r²SCAN+rVV10 single point of a slab in our DFT code (59 atoms): 307 s on 60 vCPUs (Intel Xeon).", "r²SCAN+rVV10 single point of a slab in our DFT code (44 atoms): 239 s on 16 vCPUs (Intel Xeon).", "r²SCAN+rVV10 relaxation of a slab in our DFT code, 3 runs (15 to 59 atoms): 70 to 635 s each on 16 vCPUs (AMD EPYC).", "r²SCAN+rVV10 single point of a slab in our DFT code, 2 runs (15 atoms): 86 to 94 s each on 16 vCPUs (AMD EPYC).", "r²SCAN+rVV10 single point of a slab in our DFT code (59 atoms): 821 s on 60 vCPUs (Intel Xeon)."]}